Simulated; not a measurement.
{"material": "P6₃mc ZnO(11-20) on P-43m Cu₃TaS₄(100)", "family": "junctions of semiconductors and insulators", "design": {"substrate": "Cu3TaS4", "film": "ZnO", "fit": 1}, "method": "One abrupt interface between two stoichiometric slabs in vacuum, at 0 K, with the film strained to the substrate. Indices are on the axes of each space group's standard setting. Each crystal was relaxed beforehand in r²SCAN+rVV10 in VASP. The learned potential PET-MAD ranked its faces and endings, and with D3 chose the arrangement, and but for magnetic metals and some other magnets set the film's thinning and inner displacements and each slab's far face, which DFT holds as they are. r²SCAN+rVV10 in our DFT code (PAW, 480 eV, dipole correction) relaxed up to 6 Å on each side of the interface, and the same atoms of each slab alone, for up to three pairs of endings. The values are those of the pair with the highest work of separation less the cost of its two cuts, which is the potential's less what the bare slabs gain in DFT. Band edges are those of the unstrained bulk crystals in HSE06, plus any spin–orbit shift from r²SCAN in VASP, lined up by the atoms' potentials in each slab's middle, and followed to the interface along any field there.", "check_against_measurements": {"summary": "The valence offsets were compared with published measurements on 103 pairs, whatever face was measured, and the conduction offsets on 40, many of them derived from measured gaps. They were 0.91 and 0.93 eV off (root mean square). Half of the valence offsets were within 0.38 eV, but 19 missed by over 1 eV, and the worst by 3.9 eV. Sorted afterwards, those with a face that is said to be made neutral by a partly filled plane, or with a warning of a field, did no better than predicting no change, and those with a gap of over 6 eV were about 1.2 eV off. The work and the dipole are unchecked. About a fifth of the library was added after this comparison: most of its magnets, ordered alloys and semimetals, every crystal of over 24 atoms, and those with Pr, Nd or a noble gas.", "properties": {"valence offset": {"bar": "missed, with a mean error in a change of 0.92 eV, against a bar of 0.35 and 1.76 for predicting no change", "least_change_taken_as_resolved": "0.95 eV"}, "conduction offset": {"bar": "missed, with a mean error in a change of 0.70 eV, against a bar of 0.35 and 1.42 for predicting no change", "least_change_taken_as_resolved": "0.95 eV"}}}, "warnings": ["Nothing tests how far the two crystals would react in time, or whether this interface could be grown. Other faces, endings or oxygen contents can give very different values."], "caution": "Some of these results are doubtful; see the notes after them.", "substrate": {"formula": "Cu3TaS4", "space_group": "P-43m", "lattice_lengths_A": [5.448, 5.448, 5.448], "face": "(100)", "cells_in_the_ending": 2, "outer_planes_before_relaxing": "Cu, S₄ at 1.4 Å, Cu₄Ta₂ at 2.7 Å", "on_the_relaxed_bare_face": "each element's outermost atom lies at a depth of 0.0 Å for S, 1.3 Å for Ta and 1.3 Å for Cu", "hse06_gap_eV": 2.85, "r2scan_rvv10_gap_without_spin_orbit_coupling_eV": 2.06, "spin_orbit_coupling_included": true, "bare_ionisation_energy_eV": 6.71, "bare_electron_affinity_eV": 3.87}, "film": {"formula": "ZnO", "space_group": "P6_3mc", "lattice_lengths_A": [3.232, 3.232, 5.202], "face": "(11-20)", "cells_in_the_ending": 1, "outer_planes_before_relaxing": "Zn₂O₂, Zn₂O₂ at 1.6 Å", "on_the_relaxed_bare_face": "each element's outermost atom lies at a depth of 0.0 Å for O and 0.2 Å for Zn", "note": "The lattice lengths are the unstrained crystal's, and the bare levels the strained film's.", "hse06_gap_eV": 2.52, "r2scan_rvv10_gap_without_spin_orbit_coupling_eV": 1.19, "spin_orbit_coupling_included": true, "bare_ionisation_energy_eV": 7.16, "bare_electron_affinity_eV": 4.64}, "fit": "2 cells of ZnO(11-20) on 2 of Cu₃TaS₄(100), with [1-10-1] along [011], in 59.4 Å² and 176 atoms; the film is strained by +4.7% and −2.7% in the plane and −0.7% along its normal", "values": {"valence_offset_eV": -0.46, "conduction_offset_eV": -0.79, "work_of_separation_J_per_m2": 0.8, "shortest_distance_across_A": 1.85, "interface_dipole_eV": -0.02, "alignment": "staggered (type II), with the lower conduction edge in ZnO and the higher valence edge in Cu₃TaS₄"}, "standard_errors": {}, "definitions": {"valence_offset_eV": "The film's valence edge less the substrate's.", "conduction_offset_eV": "The film's conduction edge less the substrate's.", "work_of_separation_J_per_m2": "The energy to part the interface into two relaxed slabs, with the film still strained.", "shortest_distance_across_A": "The shortest distance between an atom of the substrate and one of the film.", "interface_dipole_eV": "How far joining raises the film's levels against the substrate's, from where a common vacuum level puts them."}, "search": ["the learned potential PET-MAD, with D3's dispersion, relaxed 32 placings, and has a work of separation of 0.82 J/m² for this one", "Cu₃TaS₄(100) is made neutral by a partly filled outer plane, and ends, before relaxing and in 2 cells of its face, in Cu, S₄ at 1.4 Å, Cu₄Ta₂ at 2.7 Å", "ZnO ends, before relaxing and in one cell of its face, in Zn₂O₂, Zn₂O₂ at 1.6 Å"], "other_endings": [], "bonding": "shortest distance across 1.85 Å (O–Cu, the film's atom first); contacts within 1.17 times their covalent radii and 0.7 Å of both atoms' shortest: O–Cu 1.7 per nm² at 1.85 Å, Zn–S 5.1 per nm² at 2.46–2.53 Å", "structure": {"cell_A": [[5.448, 5.448, 0.0], [-5.448, 5.448, 0.0], [0.0, 0.0, 57.6]], "symbols": "Cu S S S S Cu Cu Ta Cu Cu Ta S S S S Cu Cu S S S S Cu Cu Ta Cu Cu Ta S S S S Cu Cu S S S S Cu Cu Ta Cu Cu Ta S S S S Cu Cu S S S S Cu Cu Ta Cu Cu Ta S S S S Cu Zn Zn O O Zn Zn O O Zn Zn O O Zn Zn O O Zn Zn O O Zn Zn O O Zn Zn O O Zn Zn O O Zn Zn O O Zn Zn O O Zn Zn O O Zn Zn O O Zn Zn O O Zn Zn O O Zn Zn O O Zn Zn O O Zn Zn O O Zn Zn O O Zn Zn O O Zn Zn O O Zn Zn O O Zn Zn O O Zn Zn O O Zn Zn O O Zn Zn O O Zn Zn O O Zn Zn O O Zn Zn O O", "substrate_atoms": 64, "positions_from_the_learned_potential_A": [[2.72, 2.73, 7.28], [-1.38, 9.51, 8.44], [1.38, 1.38, 8.44], [-1.34, 4.11, 8.44], [1.34, 6.79, 8.43], [0.0, 8.09, 9.77], [2.64, 5.45, 9.77], [-2.72, 8.17, 9.81], [0.0, 2.8, 9.77], [-2.65, 5.45, 9.77], [-2.72, 2.72, 9.62], [1.39, 4.05, 11.13], [-1.4, 6.84, 11.13], [1.41, 9.48, 11.02], [4.03, 6.86, 11.02], [2.72, 2.72, 12.5], [2.72, 8.17, 12.42], [4.06, 4.06, 13.85], [1.39, 1.39, 13.85], [-1.39, 4.06, 13.85], [1.39, 6.84, 13.85], [-0.0, 8.17, 15.18], [2.72, 5.45, 15.18], [-2.72, 8.17, 15.18], [0.0, 2.72, 15.18], [-2.72, 5.45, 15.18], [-2.72, 2.72, 15.18], [1.39, 4.06, 16.52], [-1.39, 6.84, 16.52], [-4.06, 4.06, 16.52], [-1.39, 1.39, 16.52], [-2.72, 8.17, 17.91], [-2.72, 2.72, 17.91], [4.06, 4.06, 19.3], [1.39, 1.39, 19.3], [-1.39, 4.06, 19.3], [1.39, 6.84, 19.3], [-0.0, 8.17, 20.63], [2.72, 5.45, 20.63], [-2.72, 8.17, 20.63], [0.0, 2.72, 20.63], [-2.72, 5.45, 20.63], [-2.72, 2.72, 20.63], [1.39, 4.06, 21.97], [-1.39, 6.84, 21.97], [-4.06, 4.06, 21.97], [-1.39, 1.39, 21.97], [-2.73, 8.16, 23.37], [-2.71, 2.74, 23.34], [-1.41, 9.44, 24.76], [1.4, 1.42, 24.78], [-1.4, 4.06, 24.71], [1.41, 6.87, 24.68], [0.01, 8.12, 26.03], [2.65, 5.42, 25.94], [-2.71, 8.15, 26.17], [0.01, 2.81, 25.99], [-2.75, 5.42, 26.02], [-2.71, 2.71, 26.06], [1.34, 4.11, 27.32], [-1.33, 6.72, 27.31], [1.37, 9.51, 27.3], [4.14, 6.71, 27.24], [2.34, 6.86, 28.43], [-2.09, 4.9, 50.08], [2.0, 2.18, 50.08], [3.63, 6.72, 50.32], [1.74, 4.0, 50.32], [0.82, 4.75, 48.78], [-0.91, 2.02, 48.78], [0.91, 1.28, 48.73], [-0.99, 4.01, 48.74], [-1.87, 4.75, 47.11], [1.78, 2.03, 47.11], [3.62, 6.74, 47.14], [1.75, 4.02, 47.14], [0.87, 4.74, 45.53], [-0.96, 2.01, 45.53], [0.88, 1.28, 45.53], [-0.96, 4.01, 45.53], [-1.85, 4.74, 43.93], [1.77, 2.01, 43.93], [3.6, 6.73, 43.93], [1.76, 4.01, 43.93], [0.87, 4.74, 42.33], [-0.96, 2.01, 42.33], [0.88, 1.28, 42.32], [-0.96, 4.01, 42.33], [-1.85, 4.74, 40.72], [1.77, 2.01, 40.72], [3.6, 6.73, 40.72], [1.76, 4.01, 40.72], [0.87, 4.74, 39.12], [-0.96, 2.01, 39.12], [0.88, 1.28, 39.12], [-0.96, 4.01, 39.12], [-1.85, 4.74, 37.51], [1.77, 2.01, 37.51], [3.6, 6.73, 37.51], [1.76, 4.01, 37.51], [0.87, 4.74, 35.91], [-0.96, 2.01, 35.91], [0.88, 1.28, 35.91], [-0.96, 4.01, 35.91], [-1.85, 4.74, 34.3], [1.78, 2.02, 34.31], [3.61, 6.73, 34.31], [1.77, 4.0, 34.32], [0.86, 4.73, 32.72], [-0.93, 2.02, 32.72], [0.9, 1.29, 32.71], [-0.97, 4.0, 32.71], [-1.88, 4.73, 31.07], [1.83, 2.0, 31.08], [3.62, 6.71, 31.11], [1.76, 3.99, 31.12], [0.72, 4.72, 29.65], [-0.74, 2.11, 29.67], [0.93, 1.25, 29.56], [-1.01, 3.97, 29.55], [3.36, 4.9, 50.08], [2.0, 7.63, 50.08], [-1.82, 6.72, 50.32], [-3.71, 4.0, 50.32], [-4.63, 4.75, 48.78], [-0.91, 7.47, 48.78], [0.91, 6.73, 48.73], [-0.99, 9.46, 48.74], [3.58, 4.75, 47.11], [1.78, 7.48, 47.11], [-1.83, 6.74, 47.14], [-3.7, 4.02, 47.14], [-4.58, 4.74, 45.53], [-0.96, 7.46, 45.53], [0.88, 6.73, 45.53], [-0.96, 9.46, 45.53], [3.6, 4.74, 43.93], [1.77, 7.46, 43.93], [-1.85, 6.73, 43.93], [-3.68, 4.01, 43.93], [-4.58, 4.74, 42.33], [-0.96, 7.46, 42.33], [0.88, 6.73, 42.32], [-0.96, 9.46, 42.33], [3.6, 4.74, 40.72], [1.77, 7.46, 40.72], [-1.85, 6.73, 40.72], [-3.68, 4.01, 40.72], [-4.58, 4.74, 39.12], [-0.96, 7.46, 39.12], [0.88, 6.73, 39.12], [-0.96, 9.46, 39.12], [3.6, 4.74, 37.51], [1.77, 7.46, 37.51], [-1.85, 6.73, 37.51], [-3.68, 4.01, 37.51], [-4.58, 4.74, 35.91], [-0.96, 7.46, 35.91], [0.88, 6.73, 35.91], [-0.96, 9.46, 35.91], [3.6, 4.74, 34.31], [1.78, 7.47, 34.32], [-1.84, 6.73, 34.31], [-3.68, 4.01, 34.31], [-4.59, 4.75, 32.72], [-0.94, 7.47, 32.72], [0.88, 6.72, 32.74], [-0.97, 9.46, 32.72], [3.59, 4.72, 31.06], [1.82, 7.5, 31.2], [-1.78, 6.72, 31.09], [-3.71, 4.01, 31.11], [-4.72, 4.83, 29.62], [-0.86, 7.54, 29.57], [0.93, 6.67, 29.61], [-0.97, 9.41, 29.54]], "relaxed_positions_A": [[2.72, 2.73, 7.28], [-1.38, 9.51, 8.44], [1.38, 1.38, 8.44], [-1.34, 4.11, 8.44], [1.34, 6.79, 8.43], [0.0, 8.09, 9.77], [2.64, 5.45, 9.77], [-2.72, 8.17, 9.81], [0.0, 2.8, 9.77], [-2.65, 5.45, 9.77], [-2.72, 2.72, 9.62], [1.39, 4.05, 11.13], [-1.4, 6.84, 11.13], [1.41, 9.48, 11.02], [4.03, 6.86, 11.02], [2.72, 2.72, 12.5], [2.72, 8.17, 12.42], [4.06, 4.06, 13.85], [1.39, 1.39, 13.85], [-1.39, 4.06, 13.85], [1.39, 6.84, 13.85], [0.0, 8.17, 15.18], [2.72, 5.45, 15.18], [-2.72, 8.17, 15.18], [0.0, 2.72, 15.18], [-2.72, 5.45, 15.18], [-2.72, 2.72, 15.18], [1.39, 4.06, 16.52], [-1.39, 6.84, 16.52], [-4.06, 4.06, 16.52], [-1.39, 1.39, 16.52], [-2.72, 8.17, 17.91], [-2.72, 2.72, 17.91], [4.06, 4.06, 19.3], [1.39, 1.39, 19.3], [-1.39, 4.06, 19.3], [1.39, 6.84, 19.3], [0.0, 8.17, 20.63], [2.72, 5.45, 20.63], [-2.72, 8.17, 20.63], [0.0, 2.72, 20.63], [-2.72, 5.45, 20.63], [-2.72, 2.72, 20.63], [1.39, 4.06, 21.97], [-1.39, 6.84, 21.97], [-4.06, 4.06, 21.97], [-1.39, 1.39, 21.97], [-2.74, 8.16, 23.38], [-2.71, 2.74, 23.34], [-1.42, 9.45, 24.74], [1.4, 1.41, 24.76], [-1.4, 4.06, 24.71], [1.4, 6.87, 24.67], [0.0, 8.13, 26.02], [2.66, 5.43, 25.95], [-2.72, 8.15, 26.16], [0.01, 2.8, 25.99], [-2.74, 5.43, 26.01], [-2.72, 2.71, 26.06], [1.34, 4.12, 27.31], [-1.33, 6.73, 27.31], [1.36, 9.52, 27.29], [4.14, 6.71, 27.23], [2.37, 6.88, 28.45], [-2.08, 4.9, 50.09], [2.0, 2.18, 50.09], [3.63, 6.72, 50.33], [1.74, 4.0, 50.32], [0.82, 4.74, 48.78], [-0.91, 2.02, 48.78], [0.91, 1.28, 48.74], [-0.99, 4.01, 48.74], [-1.87, 4.75, 47.12], [1.79, 2.03, 47.12], [3.62, 6.74, 47.15], [1.75, 4.01, 47.15], [0.87, 4.74, 45.54], [-0.96, 2.01, 45.54], [0.88, 1.28, 45.54], [-0.96, 4.0, 45.54], [-1.85, 4.74, 43.94], [1.77, 2.01, 43.94], [3.6, 6.73, 43.94], [1.77, 4.0, 43.94], [0.87, 4.74, 42.33], [-0.96, 2.01, 42.33], [0.88, 1.28, 42.33], [-0.96, 4.0, 42.33], [-1.85, 4.74, 40.73], [1.77, 2.01, 40.73], [3.6, 6.73, 40.73], [1.77, 4.0, 40.73], [0.87, 4.74, 39.12], [-0.96, 2.01, 39.12], [0.88, 1.28, 39.12], [-0.96, 4.0, 39.12], [-1.85, 4.74, 37.52], [1.77, 2.01, 37.52], [3.6, 6.73, 37.52], [1.77, 4.0, 37.52], [0.87, 4.74, 35.92], [-0.96, 2.01, 35.92], [0.88, 1.28, 35.92], [-0.96, 4.0, 35.92], [-1.85, 4.74, 34.31], [1.78, 2.02, 34.32], [3.61, 6.73, 34.31], [1.77, 4.0, 34.32], [0.87, 4.73, 32.73], [-0.92, 2.02, 32.73], [0.91, 1.29, 32.71], [-0.97, 4.0, 32.72], [-1.88, 4.73, 31.09], [1.83, 2.0, 31.09], [3.62, 6.71, 31.12], [1.77, 3.99, 31.12], [0.73, 4.72, 29.66], [-0.75, 2.1, 29.69], [0.93, 1.25, 29.56], [-1.0, 3.97, 29.56], [3.36, 4.9, 50.09], [2.0, 7.62, 50.09], [-1.82, 6.72, 50.33], [-3.71, 4.0, 50.32], [-4.62, 4.74, 48.78], [-0.91, 7.47, 48.78], [0.91, 6.73, 48.74], [-0.99, 9.45, 48.74], [3.58, 4.75, 47.12], [1.79, 7.47, 47.12], [-1.83, 6.74, 47.15], [-3.7, 4.01, 47.15], [-4.57, 4.74, 45.54], [-0.96, 7.46, 45.54], [0.88, 6.73, 45.54], [-0.96, 9.45, 45.54], [3.6, 4.74, 43.94], [1.77, 7.46, 43.94], [-1.84, 6.73, 43.94], [-3.68, 4.0, 43.94], [-4.57, 4.74, 42.33], [-0.96, 7.46, 42.33], [0.88, 6.73, 42.33], [-0.96, 9.45, 42.33], [3.6, 4.74, 40.73], [1.77, 7.46, 40.73], [-1.84, 6.73, 40.73], [-3.68, 4.0, 40.73], [-4.57, 4.74, 39.12], [-0.96, 7.46, 39.12], [0.88, 6.73, 39.12], [-0.96, 9.45, 39.12], [3.6, 4.74, 37.52], [1.77, 7.46, 37.52], [-1.84, 6.73, 37.52], [-3.68, 4.0, 37.52], [-4.57, 4.74, 35.92], [-0.96, 7.46, 35.92], [0.88, 6.73, 35.92], [-0.96, 9.45, 35.92], [3.6, 4.74, 34.32], [1.78, 7.47, 34.33], [-1.84, 6.72, 34.31], [-3.68, 4.0, 34.31], [-4.59, 4.75, 32.73], [-0.94, 7.47, 32.73], [0.88, 6.71, 32.74], [-0.97, 9.45, 32.72], [3.6, 4.72, 31.08], [1.81, 7.5, 31.21], [-1.78, 6.72, 31.09], [-3.7, 4.0, 31.12], [-4.71, 4.82, 29.63], [-0.86, 7.53, 29.59], [0.94, 6.67, 29.6], [-0.96, 9.41, 29.55]], "largest_force_eV_per_A": 0.048}, "notes_on_the_results": {"known_limit": "No atom of Cu₃TaS₄ moved so far in the joined cell, so that slab may have rearranged differently there, or not at all.", "warnings": ["Cu₃TaS₄'s bare levels, and so the dipole, are those of its partly filled plane, and may be far from a real surface's. So may the line-up, where the crystals hardly bond.", "The joined cell has rearranged, moving an atom of Cu in Cu₃TaS₄ by 1.4 Å, and another search could end elsewhere.", "The crystals have begun to react or mix, and the values include that. These atoms have lost at least half of their shortest bonds to their own crystal, and are bonded to the other: 1 Cu of Cu₃TaS₄ (from S to O).", "Alone, the slab of Cu₃TaS₄ has rearranged, moving an atom of Cu by 3.9 Å, much as in the joined cell. Its bare levels are that slab's, and the work is measured against it."]}, "run_times": ["structure search with the learned potential PET-MAD and D3 (176 atoms): 300 s on 16 vCPUs (AMD EPYC).", "r²SCAN+rVV10 potentials and edges of a bulk crystal in our DFT code, 2 runs (4 to 8 atoms): 4 to 9 s each on 16 vCPUs (AMD EPYC).", "HSE06 band edges of a bulk crystal in our DFT code, 2 runs (4 to 8 atoms): 13 to 15 s each on 16 vCPUs (AMD EPYC, Intel Xeon).", "r²SCAN+rVV10 relaxation of a slab in our DFT code, 3 runs (64 to 176 atoms): 27 to 186 s each on 16 vCPUs (AMD EPYC).", "r²SCAN+rVV10 single point of a slab in our DFT code, 3 runs (64 to 176 atoms): 142 to 330 s each on 16 vCPUs (AMD EPYC, Intel Xeon)."]}